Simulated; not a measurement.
{"series": "Ordered monolayers: R = octyl; bare Ta(110); 5.21 molecules per nm²", "what_changes": "the head", "about": "These values are gathered from the members' own records, and the series may have further members that aren't given here. A pair of members is compared in the methods that have both. The methods disagree on it if two put it in opposite orders, each by more than any stated margin, and it's otherwise too close to tell if one is within that margin. Signs are counted likewise. A percentage is null where the mean size is within the margin. Agreement between methods doesn't show that they're right.", "quantities": [{"quantity": "the energy of the equation, per molecule, in eV", "methods_and_checks": ["Plane-wave PAW DFT in VASP 6.6.1, at 0 K with no vibrations. rev-vdW-DF2 relaxed the structures, and r²SCAN+rVV10, optB88-vdW and BEEF-vdW are single points on those. These calculations missed our marks against measured monolayers, as their changes of work function are off by 69 to 87%, mostly too negative, and their energies are unchecked. A second, harder search of 55 random layers found a packing over 0.1 eV lower for 3 of them, by up to 0.3 eV (16%). It moved their changes of work function, which depend strongly on the packing, by about 0.14 eV (12%) on average, and by up to 1.6 eV."], "members": [{"member": "R–COOH → RCOO* + ½ H₂", "note": "A carboxylate has bent over, and binds through its carbon too, with two single C–O bonds. Its dipole is unlike the upright form's.", "rev-vdW-DF2": -3.71, "r²SCAN+rVV10": -4.08, "optB88-vdW": -4.01, "BEEF-vdW": -3.01}, {"member": "R–C≡CH → RCC* + ½ H₂", "rev-vdW-DF2": -4.34, "r²SCAN+rVV10": -4.72, "optB88-vdW": -4.45, "BEEF-vdW": -3.91}, {"member": "R–NH₂ → RNH₂*", "rev-vdW-DF2": -1.49, "r²SCAN+rVV10": -1.57, "optB88-vdW": -1.77, "BEEF-vdW": -1.11}, {"member": "R–OH → RO* + ½ H₂", "rev-vdW-DF2": -2.66, "r²SCAN+rVV10": -2.85, "optB88-vdW": -2.97, "BEEF-vdW": -2.21}, {"member": "R–PO(OH)₂ → RPO₃* + H₂", "rev-vdW-DF2": -4.11, "r²SCAN+rVV10": -4.53, "optB88-vdW": -4.52, "BEEF-vdW": -3.51}, {"member": "R–PO(OH)₂ → RPO₃H* + ½ H₂", "rev-vdW-DF2": -3.56, "r²SCAN+rVV10": -3.84, "optB88-vdW": -3.95, "BEEF-vdW": -2.87}, {"member": "R–SH → RS* + ½ H₂", "rev-vdW-DF2": -3.18, "r²SCAN+rVV10": -3.48, "optB88-vdW": -3.37, "BEEF-vdW": -2.66}, {"member": "R–SO₃H → RSO₃* + ½ H₂", "rev-vdW-DF2": -2.98, "r²SCAN+rVV10": -3.23, "optB88-vdW": -3.41, "BEEF-vdW": -2.44}], "agreement": {"margin": 0.1, "all methods": {"on_each_member's_sign": {"agree": 8, "disagree": 0}, "on_each_pair's_order": {"agree": 25, "disagree": 0, "too_close_to_tell": 3}}, "r²SCAN+rVV10 against rev-vdW-DF2": {"on_each_member's_sign": {"agree": 8, "disagree": 0}, "on_each_pair's_order": {"agree": 28, "disagree": 0}, "mean_difference": -0.284, "mean_absolute_difference_as_percent_of_the_mean_size": 8.7, "mean_absolute_difference_in_changes_between_members_as_percent_of_their_mean_size": 12.5}, "optB88-vdW against rev-vdW-DF2": {"on_each_member's_sign": {"agree": 8, "disagree": 0}, "on_each_pair's_order": {"agree": 25, "disagree": 0, "too_close_to_tell": 3}, "mean_difference": -0.302, "mean_absolute_difference_as_percent_of_the_mean_size": 9.3, "mean_absolute_difference_in_changes_between_members_as_percent_of_their_mean_size": 12.4}, "BEEF-vdW against rev-vdW-DF2": {"on_each_member's_sign": {"agree": 8, "disagree": 0}, "on_each_pair's_order": {"agree": 28, "disagree": 0}, "mean_difference": 0.539, "mean_absolute_difference_as_percent_of_the_mean_size": 16.6, "mean_absolute_difference_in_changes_between_members_as_percent_of_their_mean_size": 13.5}}}, {"quantity": "the change of work function, in eV", "methods_and_checks": ["Plane-wave PAW DFT in VASP 6.6.1, at 0 K with no vibrations. rev-vdW-DF2 relaxed the structures, and r²SCAN+rVV10, optB88-vdW and BEEF-vdW are single points on those. These calculations missed our marks against measured monolayers, as their changes of work function are off by 69 to 87%, mostly too negative, and their energies are unchecked. A second, harder search of 55 random layers found a packing over 0.1 eV lower for 3 of them, by up to 0.3 eV (16%). It moved their changes of work function, which depend strongly on the packing, by about 0.14 eV (12%) on average, and by up to 1.6 eV."], "members": [{"member": "R–COOH → RCOO* + ½ H₂", "note": "A carboxylate has bent over, and binds through its carbon too, with two single C–O bonds. Its dipole is unlike the upright form's.", "rev-vdW-DF2": -1.31, "r²SCAN+rVV10": -1.45, "optB88-vdW": -1.23, "BEEF-vdW": -1.19}, {"member": "R–C≡CH → RCC* + ½ H₂", "rev-vdW-DF2": -0.9, "r²SCAN+rVV10": -0.99, "optB88-vdW": -0.85, "BEEF-vdW": -0.79}, {"member": "R–NH₂ → RNH₂*", "rev-vdW-DF2": -3.05, "r²SCAN+rVV10": -3.25, "optB88-vdW": -3.05, "BEEF-vdW": -3.05}, {"member": "R–OH → RO* + ½ H₂", "rev-vdW-DF2": -2.62, "r²SCAN+rVV10": -2.81, "optB88-vdW": -2.6, "BEEF-vdW": -2.59}, {"member": "R–PO(OH)₂ → RPO₃* + H₂", "rev-vdW-DF2": -2.98, "r²SCAN+rVV10": -3.2, "optB88-vdW": -2.92, "BEEF-vdW": -2.88}, {"member": "R–PO(OH)₂ → RPO₃H* + ½ H₂", "rev-vdW-DF2": -2.78, "r²SCAN+rVV10": -2.98, "optB88-vdW": -2.75, "BEEF-vdW": -2.71}, {"member": "R–SH → RS* + ½ H₂", "rev-vdW-DF2": -2.59, "r²SCAN+rVV10": -2.78, "optB88-vdW": -2.55, "BEEF-vdW": -2.52}, {"member": "R–SO₃H → RSO₃* + ½ H₂", "rev-vdW-DF2": -2.68, "r²SCAN+rVV10": -2.9, "optB88-vdW": -2.65, "BEEF-vdW": -2.59}], "agreement": {"margin": 0.3, "all methods": {"on_each_member's_sign": {"agree": 8, "disagree": 0}, "on_each_pair's_order": {"agree": 17, "disagree": 0, "too_close_to_tell": 11}}, "r²SCAN+rVV10 against rev-vdW-DF2": {"on_each_member's_sign": {"agree": 8, "disagree": 0}, "on_each_pair's_order": {"agree": 18, "disagree": 0, "too_close_to_tell": 10}, "mean_difference": -0.181, "mean_absolute_difference_as_percent_of_the_mean_size": 7.7, "mean_absolute_difference_in_changes_between_members_as_percent_of_their_mean_size": 5.6}, "optB88-vdW against rev-vdW-DF2": {"on_each_member's_sign": {"agree": 8, "disagree": 0}, "on_each_pair's_order": {"agree": 18, "disagree": 0, "too_close_to_tell": 10}, "mean_difference": 0.0388, "mean_absolute_difference_as_percent_of_the_mean_size": 1.6, "mean_absolute_difference_in_changes_between_members_as_percent_of_their_mean_size": 3.5}, "BEEF-vdW against rev-vdW-DF2": {"on_each_member's_sign": {"agree": 8, "disagree": 0}, "on_each_pair's_order": {"agree": 17, "disagree": 0, "too_close_to_tell": 11}, "mean_difference": 0.0738, "mean_absolute_difference_as_percent_of_the_mean_size": 3.1, "mean_absolute_difference_in_changes_between_members_as_percent_of_their_mean_size": 5.6}}}]}